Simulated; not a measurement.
{"material": "P-31m Ta₂N(10-10) on R32 Ga₇Te₁₀(01-12)", "family": "metals on semiconductors and insulators", "design": {"substrate": "Ga7Te10", "film": "Ta2N", "fit": 1}, "method": "One abrupt interface between two stoichiometric slabs in vacuum, at 0 K, with the film strained to the substrate. Indices are on the axes of each space group's standard setting. Each crystal was relaxed beforehand in r²SCAN+rVV10 in VASP. The learned potential PET-MAD ranked its faces and endings, and with D3 chose the arrangement, and but for magnetic metals and some other magnets set the film's thinning and inner displacements and each slab's far face, which DFT holds as they are. r²SCAN+rVV10 in our DFT code (PAW, 480 eV, dipole correction) relaxed up to 6 Å on each side of the interface, and the same atoms of each slab alone, for up to three pairs of endings. The values are those of the pair with the highest work of separation less the cost of its two cuts, which is the potential's less what the bare slabs gain in DFT. Band edges are those of the unstrained bulk crystals in HSE06, plus any spin–orbit shift from r²SCAN in VASP, lined up by the atoms' potentials in each slab's middle, and followed to the interface along any field there.", "check_against_measurements": {"summary": "The barriers were compared with published measurements on 249 pairs, whatever face was measured and with a pair's two barriers related by its measured gap, and were 0.45 eV off for electrons and 0.53 for holes (root mean square), with the largest misses on wide gaps. Their differences between two substrates under one metal beat predicting none, though for electrons only narrowly without the gaps of over 5 eV, but those between two metals on one substrate didn't: they were 0.44 eV off against 0.38, though 70% of those measured at 0.2 eV or more had the right sign. The works were compared with those of 62 pairs, mostly from liquid drops on ceramics or glass and then raised by 28% (the median by which the solid metals' calculated surface energies exceed their liquids' measured surface tensions), and were 0.76 J/m² too high on average, most of all on nitrides, SiC and diamond, and their differences were worse than predicting none (1.04 against 0.54 J/m²). The dipole is unchecked. Where two metals' barriers were calculated to differ by 0.65 eV or more, the measured difference was typically a third of that, so a ranking of metals is the calculation's, and may not hold in real contacts. The 25 electron barriers that were calculated at 0.6 eV or less, with 1.5 eV or more for holes, were 0.5 eV too low on average. About a fifth of the library was added after this comparison: most of its magnets, ordered alloys and semimetals, every crystal of over 24 atoms, and those with Pr, Nd or a noble gas. Eleven electron barriers with those metals, seven of them Cr's, were then 0.77 eV off, or 0.43 without Cr on BN, which was 2.2 eV too low. Three more were stopped unfinished.", "properties": {"electron barrier": {"bar": "missed, with an error in a change of substrate of 0.63 eV, against a bar of 0.40 and 1.31 for predicting no change", "least_change_taken_as_resolved": "0.65 eV"}, "hole barrier": {"bar": "missed, with an error in a change of substrate of 0.80 eV, against a bar of 0.40 and 1.71 for predicting no change", "least_change_taken_as_resolved": "0.8 eV"}}, "failed": {"a barrier's change between two metals on one substrate": "an error of 0.44 eV, against a bar of 0.40 and 0.38 for predicting no change", "work of separation": "an error in a change of 1.04 J/m², against a bar of 0.45 and 0.54 for predicting no change"}}, "known_limit": "Against measurements of liquid metals on crystals with a gap, this method's works of separation did worse than predicting no change. They are those of ideal, clean faces, and can be many times the measured ones, above all on diamond, SiC and nitrides.", "warnings": ["Only those faces of Ga₇Te₁₀ that have small cells were tried, so it may have one of lower energy.", "Nothing tests how far the two crystals would react in time, or whether this interface could be grown. Other faces, endings or oxygen contents can give very different values."], "caution": "Some of these results are doubtful; see the notes after them.", "substrate": {"formula": "Ga7Te10", "space_group": "R32", "lattice_lengths_A": [14.383, 14.383, 17.891], "face": "(01-12)", "cells_in_the_ending": 1, "outer_planes_before_relaxing": "Te, Ga₂Te at 0.7 Å, GaTe at 1.1 Å, Te₂ at 1.6 Å (the cut goes through a plane of Te₂, and leaves it partly filled, with Te)", "on_the_relaxed_bare_face": "each element's outermost atom lies at a depth of 0.0 Å for Te and 1.4 Å for Ga", "hse06_gap_eV": 1.49, "r2scan_rvv10_gap_without_spin_orbit_coupling_eV": 1.15, "spin_orbit_coupling_included": true, "bare_ionisation_energy_eV": 5.57, "bare_electron_affinity_eV": 4.08}, "film": {"formula": "Ta2N", "space_group": "P-31m", "lattice_lengths_A": [5.279, 5.279, 4.923], "face": "(10-10)", "cells_in_the_ending": 1, "outer_planes_before_relaxing": "Ta₂N, Ta₂N at 1.5 Å", "on_the_relaxed_bare_face": "each element's outermost atom lies at a depth of 0.0 Å for N and 0.2 Å for Ta", "note": "The lattice lengths are the unstrained crystal's, and the bare levels the strained film's.", "bare_work_function_eV": 4.22}, "fit": "6 cells of Ta₂N(10-10) on 1 of Ga₇Te₁₀(01-12), with [1-210] along [01-1-1], in 147.0 Å² and 298 atoms; the film is strained by −2.6% and −3.2% in the plane and +2.7% along its normal", "values": {"electron_barrier_eV": 0.86, "hole_barrier_eV": 0.63, "work_of_separation_J_per_m2": 2.24, "shortest_distance_across_A": 2.16, "interface_dipole_eV": -0.72}, "standard_errors": {"electron_barrier_eV": 0.05, "hole_barrier_eV": 0.05, "interface_dipole_eV": 0.05}, "definitions": {"electron_barrier_eV": "The substrate's conduction edge less the Fermi level.", "hole_barrier_eV": "The Fermi level less the substrate's valence edge.", "work_of_separation_J_per_m2": "The energy to part the interface into two relaxed slabs, with the film still strained.", "shortest_distance_across_A": "The shortest distance between an atom of the substrate and one of the film.", "interface_dipole_eV": "How far joining raises the film's levels against the substrate's, from where a common vacuum level puts them.", "standard_errors": "Rough allowances for tied endings, a field in a slab, charge in r²SCAN's bands or a semimetal's gap on the k-mesh. They aren't statistical, and leave out the method's own error."}, "search": ["the learned potential PET-MAD, with D3's dispersion, relaxed 32 placings, and has a work of separation of 2.13 J/m² for this one", "Ga₇Te₁₀ ends, before relaxing and in one cell of its face, in Te, Ga₂Te at 0.7 Å, GaTe at 1.1 Å, Te₂ at 1.6 Å (the cut goes through a plane of Te₂, and leaves it partly filled, with Te)", "Ta₂N ends, before relaxing and in one cell of its face, in Ta₂N, Ta₂N at 1.5 Å"], "other_endings": [], "bonding": "shortest distance across 2.16 Å (N–Ga, the film's atom first); contacts within 1.17 times their covalent radii and 0.7 Å of both atoms' shortest: N–Ga 0.7 per nm² at 2.16 Å, Ta–Ga 6.1 per nm² at 2.65–3.12 Å, Ta–Te 15.0 per nm² at 2.70–3.46 Å", "structure": {"cell_A": [[10.224, 0.0, 0.0], [0.0, 14.383, 0.0], [0.0, 0.0, 56.0]], "symbols": "Te Ga Ga Te Ga Te Te Te Te Ga Te Te Te Ga Te Ga Ga Ga Ga Te Ga Te Te Te Ga Te Te Te Te Ga Te Ga Ga Te Te Ga Ga Te Ga Te Te Te Te Ga Te Te Te Ga Te Ga Ga Ga Ga Te Ga Te Te Te Ga Te Te Te Te Ga Te Ga Ga Te Te Ga Ga Te Ga Te Te Te Te Ga Te Te Te Ga Te Ga Ga Ga Ga Te Ga Te Te Te Ga Te Te Te Te Ga Te Ga Ga Te Te Ga Ga Te Ga Te Te Te Te Ga Te Te Te Ga Te Ga Ga Ga Ga Te Ga Te Te Te Ga Te Te Te Te Ga Te Ga Ga Te Ta Ta N Ta Ta N Ta Ta N Ta Ta N Ta Ta N Ta Ta N Ta Ta N Ta Ta N Ta Ta N Ta Ta N Ta Ta N Ta Ta N Ta Ta N Ta Ta N Ta Ta N Ta Ta N Ta Ta N Ta Ta N Ta Ta N Ta Ta N Ta Ta N Ta Ta N Ta Ta N Ta Ta N Ta Ta N Ta Ta N Ta Ta N Ta Ta N Ta Ta N Ta Ta N Ta Ta N Ta Ta N Ta Ta N Ta Ta N Ta Ta N Ta Ta N Ta Ta N Ta Ta N Ta Ta N Ta Ta N Ta Ta N Ta Ta N Ta Ta N Ta Ta N Ta Ta N Ta Ta N Ta Ta N Ta Ta N Ta Ta N Ta Ta N Ta Ta N Ta Ta N Ta Ta N Ta Ta N", "substrate_atoms": 136, "positions_from_the_learned_potential_A": [[0.3, 5.99, 6.9], [9.06, 10.29, 8.01], [4.65, 3.67, 7.8], [7.86, 12.61, 7.73], [9.47, 0.11, 8.59], [7.32, 8.45, 8.12], [8.71, 2.45, 8.14], [4.73, 0.68, 8.5], [1.29, 10.12, 8.4], [1.19, 7.51, 8.65], [3.77, 7.21, 9.24], [2.02, 3.57, 9.37], [4.52, 11.44, 9.87], [6.68, 1.88, 9.72], [1.13, 13.74, 10.18], [6.94, 12.2, 10.27], [2.99, 1.35, 10.36], [8.12, 8.37, 10.58], [3.73, 4.99, 10.71], [10.02, 6.6, 10.85], [4.26, 9.13, 11.0], [6.25, 4.32, 10.55], [8.83, 10.8, 11.53], [7.22, 0.08, 11.65], [9.83, 0.29, 12.19], [9.84, 2.92, 12.24], [6.19, 7.91, 12.36], [2.18, 9.57, 12.64], [3.7, 1.23, 12.87], [1.04, 7.19, 13.1], [3.05, 5.44, 13.26], [7.16, 10.14, 13.48], [1.98, 3.02, 13.49], [0.32, 13.11, 14.11], [5.43, 11.93, 14.11], [8.88, 3.02, 14.72], [3.7, 10.14, 14.73], [7.81, 5.44, 14.95], [9.82, 7.19, 15.11], [7.16, 1.23, 15.35], [8.68, 9.57, 15.58], [4.67, 7.91, 15.86], [1.01, 2.89, 15.98], [1.06, 0.24, 16.06], [3.67, 0.0, 16.55], [2.02, 10.77, 16.7], [4.48, 4.23, 17.1], [6.59, 9.16, 17.19], [0.92, 6.57, 17.35], [6.93, 4.98, 17.43], [2.8, 8.41, 17.7], [7.96, 1.22, 17.78], [3.83, 12.18, 18.05], [9.83, 13.76, 18.13], [4.17, 1.97, 18.29], [6.27, 11.42, 18.38], [8.73, 3.58, 18.77], [7.08, 7.19, 18.93], [9.69, 7.43, 19.42], [9.75, 10.08, 19.5], [6.09, 0.72, 19.62], [2.08, 2.37, 19.9], [3.6, 8.42, 20.13], [0.93, 0.0, 20.37], [2.95, 12.63, 20.53], [7.05, 2.95, 20.75], [1.88, 10.21, 20.76], [0.21, 5.92, 21.37], [5.32, 4.74, 21.37], [8.77, 10.21, 21.98], [3.6, 2.95, 21.99], [7.7, 12.63, 22.22], [9.72, 0.0, 22.38], [7.05, 8.42, 22.61], [8.57, 2.37, 22.84], [4.56, 0.72, 23.12], [0.9, 10.08, 23.24], [0.96, 7.43, 23.33], [3.57, 7.19, 23.82], [1.92, 3.58, 23.97], [4.37, 11.42, 24.36], [6.48, 1.97, 24.46], [0.82, 13.76, 24.62], [6.82, 12.18, 24.7], [2.69, 1.22, 24.96], [7.85, 8.41, 25.05], [3.72, 4.98, 25.31], [9.72, 6.57, 25.39], [4.06, 9.16, 25.56], [6.17, 4.23, 25.65], [8.62, 10.77, 26.04], [6.98, 0.0, 26.19], [9.59, 0.24, 26.69], [9.64, 2.89, 26.77], [5.98, 7.91, 26.89], [1.97, 9.57, 27.17], [3.49, 1.23, 27.4], [0.83, 7.19, 27.64], [2.84, 5.44, 27.79], [6.94, 10.14, 28.02], [1.77, 3.02, 28.03], [0.11, 13.11, 28.64], [5.22, 11.93, 28.64], [8.66, 3.02, 29.25], [3.49, 10.14, 29.26], [7.59, 5.44, 29.48], [9.61, 7.19, 29.64], [6.95, 1.23, 29.88], [8.47, 9.57, 30.11], [4.68, 8.09, 30.54], [0.8, 2.8, 30.52], [1.02, 0.14, 30.57], [3.64, 0.02, 31.07], [1.81, 10.89, 31.02], [4.04, 4.36, 31.41], [6.09, 10.21, 31.64], [0.74, 6.49, 31.79], [6.53, 4.72, 31.88], [2.5, 8.45, 32.01], [7.91, 1.02, 32.33], [4.14, 11.9, 31.97], [9.62, 13.37, 32.39], [3.58, 2.12, 32.68], [7.09, 10.43, 34.49], [8.27, 3.47, 33.4], [6.62, 6.72, 34.19], [9.84, 7.01, 34.38], [10.1, 9.7, 33.77], [6.36, 13.91, 34.08], [1.33, 2.13, 34.24], [2.72, 6.11, 34.88], [0.16, 12.77, 34.95], [3.61, 11.55, 34.59], [8.3, 1.11, 35.27], [2.46, 9.15, 34.31], [4.88, 2.8, 34.92], [0.47, 10.25, 48.93], [7.36, 8.16, 48.93], [9.03, 9.22, 49.1], [9.9, 8.01, 47.49], [8.16, 10.41, 47.49], [1.36, 11.61, 47.54], [7.31, 7.98, 45.92], [0.52, 10.44, 45.92], [9.03, 9.21, 45.92], [8.18, 10.43, 44.37], [9.88, 7.99, 44.37], [1.36, 9.21, 44.38], [7.32, 8.01, 42.8], [0.51, 10.41, 42.8], [9.03, 11.61, 42.8], [9.86, 8.0, 41.24], [8.17, 10.43, 41.24], [6.47, 9.2, 41.22], [0.51, 10.44, 39.67], [7.31, 7.97, 39.66], [9.02, 9.21, 39.68], [9.84, 7.97, 38.14], [8.16, 10.41, 38.14], [6.47, 11.59, 38.04], [7.34, 8.16, 36.5], [0.48, 10.27, 36.46], [9.03, 9.2, 36.69], [5.59, 10.25, 48.93], [2.25, 8.16, 48.93], [3.91, 9.22, 49.1], [4.79, 8.01, 47.49], [3.05, 10.41, 47.49], [6.48, 11.61, 47.54], [2.2, 7.98, 45.92], [5.63, 10.44, 45.92], [3.92, 9.21, 45.92], [3.07, 10.43, 44.37], [4.77, 7.99, 44.37], [6.47, 9.21, 44.38], [2.21, 8.01, 42.8], [5.62, 10.41, 42.8], [3.92, 11.61, 42.8], [4.77, 7.98, 41.24], [3.06, 10.44, 41.25], [1.35, 9.22, 41.24], [5.62, 10.44, 39.7], [2.19, 7.99, 39.74], [3.91, 9.21, 39.71], [4.78, 7.99, 38.17], [3.02, 10.42, 38.19], [1.35, 11.6, 38.01], [2.22, 8.12, 36.76], [5.46, 10.34, 36.63], [3.89, 9.17, 36.68], [0.47, 5.46, 48.93], [7.36, 3.37, 48.93], [9.03, 4.42, 49.1], [9.9, 3.22, 47.49], [8.16, 5.61, 47.49], [1.36, 6.81, 47.54], [7.31, 3.19, 45.92], [0.52, 5.65, 45.92], [9.03, 4.42, 45.92], [8.18, 5.64, 44.37], [9.88, 3.19, 44.37], [1.36, 4.42, 44.38], [7.32, 3.22, 42.8], [0.51, 5.61, 42.8], [9.03, 6.81, 42.8], [9.88, 3.18, 41.22], [8.18, 5.64, 41.23], [6.48, 4.4, 41.22], [0.49, 5.63, 39.71], [7.34, 3.17, 39.66], [9.02, 4.41, 39.66], [9.9, 3.22, 38.09], [8.14, 5.61, 38.1], [6.47, 6.82, 37.98], [7.35, 3.36, 36.47], [0.48, 5.53, 36.57], [9.04, 4.44, 36.58], [5.59, 5.46, 48.93], [2.25, 3.37, 48.93], [3.91, 4.42, 49.1], [4.79, 3.22, 47.49], [3.05, 5.61, 47.49], [6.48, 6.81, 47.54], [2.2, 3.19, 45.92], [5.63, 5.65, 45.92], [3.92, 4.42, 45.92], [3.07, 5.64, 44.37], [4.77, 3.19, 44.37], [6.47, 4.42, 44.38], [2.21, 3.22, 42.8], [5.62, 5.61, 42.8], [3.92, 6.81, 42.8], [4.78, 3.19, 41.25], [3.07, 5.62, 41.27], [1.36, 4.41, 41.23], [5.65, 5.65, 39.68], [2.2, 3.19, 39.67], [3.93, 4.41, 39.73], [4.81, 3.17, 38.22], [3.06, 5.68, 38.25], [1.32, 6.78, 38.13], [2.35, 3.35, 36.54], [5.55, 5.52, 36.52], [3.94, 4.46, 36.94], [0.47, 0.67, 48.93], [7.36, 12.96, 48.93], [9.03, 14.01, 49.1], [9.9, 12.81, 47.49], [8.16, 0.82, 47.49], [1.36, 2.02, 47.54], [7.31, 12.78, 45.92], [0.52, 0.85, 45.92], [9.03, 14.0, 45.92], [8.18, 0.84, 44.37], [9.88, 12.78, 44.37], [1.36, 14.0, 44.38], [7.32, 12.81, 42.8], [0.51, 0.82, 42.8], [9.03, 2.02, 42.8], [9.88, 12.78, 41.22], [8.19, 0.84, 41.23], [6.49, 13.99, 41.23], [0.51, 0.85, 39.64], [7.32, 12.78, 39.65], [9.04, 13.99, 39.66], [9.88, 12.76, 38.11], [8.18, 0.82, 38.12], [6.52, 2.03, 38.02], [7.4, 12.78, 36.49], [0.51, 0.74, 36.54], [9.06, 13.93, 36.5], [5.59, 0.67, 48.93], [2.25, 12.96, 48.93], [3.91, 14.01, 49.1], [4.79, 12.81, 47.49], [3.05, 0.82, 47.49], [6.48, 2.02, 47.54], [2.2, 12.78, 45.92], [5.63, 0.85, 45.92], [3.92, 14.0, 45.92], [3.07, 0.84, 44.37], [4.77, 12.78, 44.37], [6.47, 14.0, 44.38], [2.21, 12.81, 42.8], [5.62, 0.82, 42.8], [3.92, 2.02, 42.8], [4.77, 12.78, 41.24], [3.06, 0.85, 41.24], [1.35, 14.01, 41.21], [5.64, 0.84, 39.71], [2.21, 12.78, 39.69], [3.92, 14.01, 39.69], [4.8, 12.81, 38.15], [3.08, 0.86, 38.15], [1.39, 2.05, 38.0], [2.26, 12.94, 36.62], [5.64, 0.69, 36.6], [3.93, 14.04, 36.65]], "relaxed_positions_A": [[0.3, 5.99, 6.9], [9.06, 10.29, 8.01], [4.65, 3.67, 7.8], [7.86, 12.61, 7.73], [9.47, 0.11, 8.59], [7.32, 8.45, 8.12], [8.71, 2.45, 8.14], [4.73, 0.68, 8.5], [1.29, 10.12, 8.4], [1.19, 7.51, 8.65], [3.77, 7.21, 9.24], [2.02, 3.57, 9.37], [4.52, 11.44, 9.87], [6.68, 1.88, 9.72], [1.13, 13.74, 10.18], [6.94, 12.2, 10.27], [2.99, 1.35, 10.36], [8.12, 8.37, 10.58], [3.73, 4.99, 10.71], [10.02, 6.6, 10.85], [4.26, 9.13, 11.0], [6.25, 4.32, 10.55], [8.83, 10.8, 11.53], [7.22, 0.08, 11.65], [9.83, 0.29, 12.19], [9.84, 2.92, 12.24], [6.19, 7.91, 12.36], [2.18, 9.57, 12.64], [3.7, 1.23, 12.87], [1.04, 7.19, 13.1], [3.05, 5.44, 13.26], [7.16, 10.14, 13.48], [1.98, 3.02, 13.49], [0.32, 13.11, 14.11], [5.43, 11.93, 14.11], [8.88, 3.02, 14.72], [3.7, 10.14, 14.73], [7.81, 5.44, 14.95], [9.82, 7.19, 15.11], [7.16, 1.23, 15.35], [8.68, 9.57, 15.58], [4.67, 7.91, 15.86], [1.01, 2.89, 15.98], [1.06, 0.24, 16.06], [3.67, 0.0, 16.55], [2.02, 10.77, 16.7], [4.48, 4.23, 17.1], [6.59, 9.16, 17.19], [0.92, 6.57, 17.35], [6.93, 4.98, 17.43], [2.8, 8.41, 17.7], [7.96, 1.22, 17.78], [3.83, 12.18, 18.05], [9.83, 13.76, 18.13], [4.17, 1.97, 18.29], [6.27, 11.42, 18.38], [8.73, 3.58, 18.77], [7.08, 7.19, 18.93], [9.69, 7.43, 19.42], [9.75, 10.08, 19.5], [6.09, 0.72, 19.62], [2.08, 2.37, 19.9], [3.6, 8.42, 20.13], [0.93, 0.0, 20.37], [2.95, 12.63, 20.53], [7.05, 2.95, 20.75], [1.88, 10.21, 20.76], [0.21, 5.92, 21.37], [5.32, 4.74, 21.37], [8.77, 10.21, 21.98], [3.6, 2.95, 21.99], [7.7, 12.63, 22.22], [9.72, 0.0, 22.38], [7.05, 8.42, 22.61], [8.57, 2.37, 22.84], [4.56, 0.72, 23.12], [0.9, 10.08, 23.24], [0.96, 7.43, 23.33], [3.57, 7.19, 23.82], [1.92, 3.58, 23.97], [4.37, 11.42, 24.36], [6.48, 1.97, 24.46], [0.82, 13.76, 24.62], [6.82, 12.18, 24.7], [2.69, 1.22, 24.96], [7.85, 8.41, 25.05], [3.72, 4.98, 25.31], [9.72, 6.57, 25.39], [4.06, 9.16, 25.56], [6.17, 4.23, 25.65], [8.62, 10.77, 26.04], [6.98, 0.0, 26.19], [9.59, 0.24, 26.69], [9.64, 2.89, 26.77], [5.98, 7.91, 26.89], [1.97, 9.57, 27.17], [3.49, 1.23, 27.4], [0.83, 7.19, 27.64], [2.84, 5.44, 27.79], [6.94, 10.14, 28.02], [1.77, 3.02, 28.03], [0.11, 13.11, 28.64], [5.22, 11.93, 28.64], [8.66, 3.02, 29.25], [3.49, 10.14, 29.26], [7.59, 5.44, 29.48], [9.61, 7.19, 29.64], [6.95, 1.23, 29.88], [8.47, 9.57, 30.11], [4.68, 8.06, 30.5], [0.76, 2.79, 30.52], [1.02, 0.15, 30.57], [3.62, -0.04, 31.14], [1.8, 10.81, 31.06], [3.95, 4.26, 31.39], [6.02, 10.25, 31.55], [0.7, 6.44, 31.77], [6.44, 3.74, 31.29], [2.52, 8.38, 32.02], [7.96, 0.92, 32.4], [4.06, 11.85, 32.09], [9.66, 13.29, 32.39], [3.48, 2.08, 32.76], [7.18, 10.59, 34.58], [8.14, 3.43, 33.33], [6.64, 6.8, 34.33], [9.71, 6.87, 34.46], [10.1, 9.56, 33.83], [6.31, 13.92, 34.11], [1.24, 2.18, 34.33], [2.64, 6.12, 34.83], [0.24, 12.83, 34.97], [3.59, 11.47, 34.7], [8.27, 1.12, 35.35], [2.44, 9.07, 34.33], [4.82, 2.76, 34.96], [0.5, 10.25, 48.98], [7.39, 8.16, 48.99], [9.05, 9.21, 49.16], [9.92, 8.01, 47.55], [8.19, 10.4, 47.55], [1.39, 11.6, 47.6], [7.34, 7.97, 45.98], [0.54, 10.43, 45.98], [9.05, 9.2, 45.98], [8.2, 10.43, 44.43], [9.9, 7.98, 44.43], [1.38, 9.2, 44.44], [7.34, 8.0, 42.86], [0.53, 10.4, 42.86], [9.05, 11.6, 42.86], [9.89, 7.98, 41.31], [8.2, 10.42, 41.31], [6.5, 9.2, 41.28], [0.54, 10.43, 39.72], [7.35, 7.97, 39.72], [9.05, 9.2, 39.75], [9.87, 7.95, 38.17], [8.22, 10.44, 38.21], [6.49, 11.59, 38.12], [7.33, 8.22, 36.64], [0.52, 10.24, 36.49], [9.05, 9.22, 36.77], [5.61, 10.25, 48.98], [2.28, 8.16, 48.99], [3.94, 9.21, 49.16], [4.81, 8.01, 47.55], [3.08, 10.4, 47.55], [6.5, 11.6, 47.6], [2.22, 7.97, 45.98], [5.65, 10.43, 45.98], [3.94, 9.2, 45.98], [3.09, 10.43, 44.43], [4.79, 7.98, 44.43], [6.49, 9.2, 44.44], [2.23, 8.0, 42.86], [5.64, 10.4, 42.86], [3.94, 11.6, 42.86], [4.79, 7.99, 41.33], [3.08, 10.43, 41.32], [1.37, 9.21, 41.29], [5.65, 10.44, 39.74], [2.21, 7.97, 39.77], [3.93, 9.21, 39.79], [4.79, 7.98, 38.25], [3.06, 10.44, 38.24], [1.36, 11.59, 38.08], [2.26, 8.1, 36.82], [5.52, 10.34, 36.68], [3.93, 9.17, 36.8], [0.5, 5.45, 48.98], [7.39, 3.36, 48.99], [9.05, 4.41, 49.16], [9.92, 3.21, 47.55], [8.19, 5.61, 47.55], [1.39, 6.81, 47.6], [7.34, 3.18, 45.98], [0.54, 5.64, 45.98], [9.05, 4.41, 45.98], [8.2, 5.63, 44.43], [9.9, 3.19, 44.43], [1.38, 4.41, 44.44], [7.34, 3.21, 42.86], [0.53, 5.6, 42.86], [9.05, 6.8, 42.86], [9.9, 3.18, 41.3], [8.2, 5.62, 41.31], [6.5, 4.4, 41.27], [0.51, 5.62, 39.74], [7.36, 3.17, 39.72], [9.04, 4.4, 39.74], [9.88, 3.2, 38.14], [8.16, 5.6, 38.15], [6.5, 6.81, 38.06], [7.35, 3.37, 36.55], [0.52, 5.49, 36.64], [9.06, 4.42, 36.65], [5.61, 5.45, 48.98], [2.28, 3.36, 48.99], [3.94, 4.41, 49.16], [4.81, 3.21, 47.55], [3.08, 5.61, 47.55], [6.5, 6.81, 47.6], [2.22, 3.18, 45.98], [5.65, 5.64, 45.98], [3.94, 4.41, 45.98], [3.09, 5.63, 44.43], [4.79, 3.19, 44.43], [6.49, 4.41, 44.44], [2.23, 3.21, 42.86], [5.64, 5.6, 42.86], [3.94, 6.8, 42.86], [4.8, 3.19, 41.33], [3.08, 5.61, 41.34], [1.37, 4.4, 41.28], [5.67, 5.65, 39.76], [2.22, 3.18, 39.74], [3.95, 4.4, 39.81], [4.82, 3.18, 38.26], [3.11, 5.65, 38.32], [1.36, 6.75, 38.16], [2.34, 3.34, 36.62], [5.57, 5.54, 36.59], [3.95, 4.47, 36.96], [0.5, 0.66, 48.98], [7.39, 12.95, 48.99], [9.05, 14.0, 49.16], [9.92, 12.8, 47.55], [8.19, 0.81, 47.55], [1.39, 2.01, 47.6], [7.34, 12.77, 45.98], [0.54, 0.84, 45.98], [9.05, 14.0, 45.98], [8.2, 0.84, 44.43], [9.9, 12.77, 44.43], [1.38, 14.0, 44.44], [7.34, 12.8, 42.86], [0.53, 0.81, 42.86], [9.05, 2.01, 42.86], [9.9, 12.77, 41.3], [8.21, 0.83, 41.29], [6.5, 14.0, 41.28], [0.54, 0.85, 39.7], [7.33, 12.78, 39.73], [9.05, 13.99, 39.75], [9.88, 12.76, 38.18], [8.2, 0.82, 38.16], [6.51, 2.03, 38.09], [7.37, 12.81, 36.61], [0.54, 0.7, 36.63], [9.07, 13.92, 36.57], [5.61, 0.66, 48.98], [2.28, 12.95, 48.99], [3.94, 14.0, 49.16], [4.81, 12.8, 47.55], [3.08, 0.81, 47.55], [6.5, 2.01, 47.6], [2.22, 12.77, 45.98], [5.65, 0.84, 45.98], [3.94, 14.0, 45.98], [3.09, 0.84, 44.43], [4.79, 12.77, 44.43], [6.49, 14.0, 44.44], [2.23, 12.8, 42.86], [5.64, 0.81, 42.86], [3.94, 2.01, 42.86], [4.79, 12.78, 41.31], [3.08, 0.84, 41.31], [1.38, 14.0, 41.27], [5.66, 0.84, 39.74], [2.23, 12.78, 39.73], [3.94, 14.0, 39.77], [4.79, 12.79, 38.19], [3.11, 0.86, 38.21], [1.4, 2.05, 38.06], [2.25, 12.95, 36.69], [5.63, 0.72, 36.65], [3.93, 14.04, 36.72]], "largest_force_eV_per_A": 0.074}, "notes_on_the_results": {"warnings": ["The slab of Ga₇Te₁₀ carries a field, by which its levels are put 0.37 eV lower at the interface than in its middle. The values are less sure for that.", "Alone, the slab of Ga₇Te₁₀ has states deep in its gap, as a face that isn't fully reconstructed does. Its bare levels, the dipole and the work may therefore be far from a real surface's, and so may the line-up where the crystals hardly bond.", "The joined cell has rearranged, moving an atom of Te in Ga₇Te₁₀ by 2.4 Å, and another search could end elsewhere.", "The crystals have begun to react or mix, and the values include that. These atoms have lost at least half of their shortest bonds to their own crystal, and are bonded to the other: 3 Te of Ga₇Te₁₀ (from Ga to Ta) and 1 Ga of Ga₇Te₁₀ (from Te to Ta)."]}, "run_times": ["structure search with the learned potential PET-MAD and D3 (298 atoms): 611 s on 16 vCPUs (AMD EPYC).", "r²SCAN+rVV10 potentials and edges of a bulk crystal in our DFT code (34 atoms): 32 s on 16 vCPUs (Intel Xeon).", "HSE06 band edges of a bulk crystal in our DFT code (34 atoms): 57 s on 60 vCPUs (AMD EPYC).", "r²SCAN+rVV10 relaxation of a slab in our DFT code (298 atoms): 2,181 s on 60 vCPUs (Intel Xeon).", "r²SCAN+rVV10 single point of a slab in our DFT code (298 atoms): 832 s on 60 vCPUs (AMD EPYC).", "r²SCAN+rVV10 relaxation of a slab in our DFT code, 2 runs (136 to 162 atoms): 165 to 445 s each on 16 vCPUs (AMD EPYC).", "r²SCAN+rVV10 single point of a slab in our DFT code, 2 runs (136 to 162 atoms): 259 to 277 s each on 16 vCPUs (AMD EPYC)."]}